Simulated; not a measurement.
{"property": "local vibrational modes of a defect", "host": "3C-SiC", "formula": "SiC", "defect": "C on a site of Si", "symbol": "C_Si", "charge": "0", "space_group_of_the_host": "F-43m", "series": ["Local modes of an atom on a site of Si in 3C-SiC", "Local modes of C_Si in 3C-SiC, by charge", "Local modes of C_Si(0) across hosts"], "method": "Every value is calculated by DFT, and not measured, in the plane-wave PAW program VASP 6.6.1, and is in the meta-GGA r²SCAN unless it's under another method's name. The cell has 90 sites, on the lattice of r²SCAN in our DFT code, with one mean-value k-point, a cutoff of 500 eV and the PAW files C_GW_new and Si. Each run began with a rough one in PBEsol. The form and spin that it starts from were the lowest at this charge in HSE06, in a search of many sites, shapes and spins in our DFT code, on an earlier build, in which this charge is stable for some Fermi levels. That leaves out states whose carrier spreads into the host's bands. Such a search misses a lower form in about 4% of cases. r²SCAN relaxed that start, and moved the light atom (C#1) by ±0.02 Å along three axes. The other force constants began as the perfect supercell's in r²SCAN, with guessed springs for new bonds. Those that a local mode needs were then calculated, by further moves along it, until at least 95% of it lay along calculated moves. That analysis is by our own code. To compare methods, the screened hybrid HSE06 and the GGAs PBEsol and RPBE were each set to relax the defect in that cell, and to move it there along the highest of those modes, up to three (only the highest of a degenerate set), allowing for a small change in their shape. All keep that one lattice. Each method's own would change its values. There is no dispersion term, spin–orbit coupling, temperature or zero-point expansion of the lattice.", "lab_check": "For modes of heavier atoms, r²SCAN passed a check against 45 measured lines in semiconductors, with none in an oxide. It found no mode for one. Its harmonic values of the rest were 2.0% off on average and 9% at worst, and its changes between defects in one host were 8% off, with the right sign in 269 of the 270 that were over 3%. HSE06 was about 2% off, and PBEsol and RPBE 3 to 4% too low. Over both H and heavier atoms, 45 isotope shifts were 4.6% off. Most of the measured lines were read in abstracts, reviews and tables, and no mode in a gap of the host's bands was among them.", "known_error": "In 95 defects in oxides, nitrides and other crystals with wide gaps, a cell of about twice this size changed local modes by 0.5% on average and 2.6% at most, but for one that relaxed otherwise. A 2×2×2 k-mesh changed those of about 120 defects by 0.2% on average and 3% at most. Harder PAW files at 950 eV changed 115 defects' modes by 0.5% on average and 7% at most. Moving every atom changed three defects' by at most 0.2%. A mode near a band's edge can count as local in one cell and not in another, and one can be missed if it's weakly localised, above all in a gap, or if it lies mostly on a displaced neighbour. Under 1,000 cm⁻¹ HSE06's values, which come from its forces, are now and then rough. ", "definitions": "A local mode here lies outside the perfect crystal's phonon bands (over 1% above their top, or in a gap and 2.5% clear of them), and has at least 30% of its kinetic energy on the light atoms and their neighbours. The defect's other atoms may have modes of their own, which are given apart, and only where they were calculated and lie over 2% above the bands. The point group is that of the atoms within about 3 Å of the defect, to 0.05 Å. Modes that it makes degenerate are given as one, at their mean, since the cell's shape and its k-points can split them, and can lower the point group too. Wavenumbers are harmonic unless they're called anharmonic, and are for each element's commonest isotope. Whether a mode shows in infrared absorption or Raman scattering isn't calculated. A light atom's force constants and own wavenumbers are with every other atom held, along its three principal axes, and aren't lines of a spectrum. Its quartiles are those of the wavenumbers among which its kinetic energy along that axis is shared once all atoms move. Inside the host's bands these are rough, since they rest mostly on the perfect crystal's force constants, and are no sharp lines. A small v is a vacancy.", "structure_in_r²SCAN": {"shape": "One C lies on a 4-fold site of Si, with 4 C at 1.68 Å.", "point_group": "Td", "atoms_Å": {"C#1": "0.000 0.000 0.000", "C#2": "0.970 0.970 0.970", "C#3": "0.971 -0.970 -0.971", "C#4": "-0.972 0.972 -0.971", "C#5": "-0.972 -0.971 0.972"}, "largest_force_left_eV/Å": 0.006}, "electrons_in_r²SCAN": {"net_spin_μB": 0, "least_gap_within_one_spin_at_the_k_point_eV": 2.82, "energies_of_other_net_spins_above_it_unrelaxed_eV": {"2 μB": 2.79}}, "top_of_the_host's_phonon_bands_in_r²SCAN": "965 cm⁻¹, from the force constants of a perfect cell of 216 sites. Those lack the long-range field of the longest longitudinal optical waves, which may lie higher, or in a gap. Without that field a gap among the optical bands can also close, and a mode in it then isn't listed.", "local_modes": [{"r²SCAN_wavenumber_cm⁻¹": 709, "degeneracy": 1, "lies": "in the gap between the host's phonon bands, from 644 to 743 cm⁻¹", "motion": "It's mostly a motion of other atoms, with under a tenth of its kinetic energy on C#1.", "shares_of_its_kinetic_energy": {"C#2": 0.19, "C#4": 0.15, "C#3": 0.15, "C#5": 0.14}, "moves_for_a_longest_of_1": {"C#1": "-0.07 -0.04 -0.02", "C#2": "0.60 0.56 0.57", "C#3": "0.48 -0.53 -0.54", "C#4": "-0.53 0.48 -0.56", "C#5": "-0.52 -0.47 0.52"}, "changes_of_bonds_with_those_moves": {"C#1–C#2": 1.07, "C#1–C#3": 0.9, "C#1–C#5": 0.82, "C#1–C#4": 0.88}, "by_method_cm⁻¹": {"r²SCAN": 709, "HSE06": 728, "PBEsol": 716, "RPBE": 715, "r²SCAN on a shifted 2×2×2 k-mesh": 710}, "methods'_range_as_%_of_their_mean": 2.6}, {"r²SCAN_wavenumber_cm⁻¹": 685, "degeneracy": 3, "split_in_this_cell_into_cm⁻¹": [686, 684, 683], "lies": "in the gap between the host's phonon bands, from 644 to 743 cm⁻¹", "shares_of_its_kinetic_energy": {"C#5": 0.17, "C#4": 0.17, "C#3": 0.16, "C#2": 0.14, "C#1": 0.14}, "isotopes_in_r²SCAN": [{"change": "¹³C in place of ¹²C at C#1", "wavenumber_cm⁻¹": 681, "shift_cm⁻¹": -3.5}], "by_method_cm⁻¹": {"r²SCAN": 686, "HSE06": 721, "PBEsol": 709, "RPBE": 705, "r²SCAN on a shifted 2×2×2 k-mesh": 685}, "methods'_range_as_%_of_their_mean": 5.0}], "light_atoms_in_r²SCAN": [{"atom": "C#1", "neighbours_Å": {"C#2": 1.681, "C#3": 1.681, "C#5": 1.683, "C#4": 1.683}, "principal_axes": [{"axis": "-0.27 -0.70 -0.66", "force_constant_eV/Å²": 21.0, "own_wavenumber_cm⁻¹": 690, "quartiles_cm⁻¹": [610, 620, 810]}, {"axis": "-0.96 0.18 0.20", "force_constant_eV/Å²": 20.9, "own_wavenumber_cm⁻¹": 688, "quartiles_cm⁻¹": [610, 620, 810]}, {"axis": "0.02 -0.69 0.72", "force_constant_eV/Å²": 20.6, "own_wavenumber_cm⁻¹": 684, "quartiles_cm⁻¹": [610, 620, 810]}]}], "bonds_by_method_Å": {"mean from C#1 to C#2, C#3, C#5 and C#4": {"r²SCAN": 1.682, "HSE06": 1.67, "PBEsol": 1.661, "RPBE": 1.67, "r²SCAN on a shifted 2×2×2 k-mesh": 1.682}}, "host_crystal": {"primitive_cell_Å": ["2.1783 -2.1783 0.0000", "-2.1783 0.0000 -2.1783", "2.1783 2.1783 0.0000"], "supercell_matrices": {"90 sites": [[1, 2, 4], [-1, 3, 1], [-4, -3, -2]]}}, "run_times": ["r²SCAN relaxation, force constants and local modes, in VASP, in the small cell (90 atoms): 1,764 s on 16 vCPUs (AMD EPYC).", "HSE06 relaxation and displacements, in VASP, in the small cell (90 atoms): 1,156 s on 16 vCPUs (AMD EPYC).", "PBEsol relaxation and displacements, in VASP, in the small cell (90 atoms): 201 s on 16 vCPUs (AMD EPYC).", "RPBE relaxation and displacements, in VASP, in the small cell (90 atoms): 181 s on 16 vCPUs (AMD EPYC).", "r²SCAN relaxation and displacements, in VASP, in the small cell, on a 2×2×2 k-mesh (90 atoms): 992 s on 16 vCPUs (Intel Xeon).", "r²SCAN single point at another spin, in VASP, in the small cell (90 atoms): 119 s on 16 vCPUs (Intel Xeon)."]}